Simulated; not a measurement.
{"material": "amorphous As₅₁Ge₅Se₄₄", "family": "chalcogenide glasses", "design": {"Ge": 5, "As": 51, "Sb": 0, "Si": 0, "Ga": 0, "chalcogens": {"Se": 100}}, "nominal_atomic_percent": {"As": 51, "Ge": 5, "Se": 44.0}, "method": "One small cell of this glass, which a learned potential quenched from the melt. r²SCAN-D3 in the DFT code relaxed the atoms without spin, in a cell whose volume the potential had set, and HSE06 was run on the result. A gap lies between a cell's highest filled and lowest empty levels at Γ. The gap without tail states leaves about four orbitals per hundred atoms out of each band. The formation energy is from the elements' crystals, with no correction. The quench is many orders of magnitude faster than any real melt's, and the glass has no hydrogen or pores, so a deposited film may be denser or lighter. This composition may crystallise or unmix when it is really melted. In tests r²SCAN-D3 lowered the potential's resting cells by 20 to 75 meV/atom, so the potential's structures are approximate.", "check_against_measurements": "None of these values has been checked against measurements.", "atoms_in_the_cell": {"As": 40, "Ge": 4, "Se": 35}, "shows_crystalline_order": false, "formation_energy_ev_per_atom": -0.008, "r2scan_gap_ev": 0.302, "r2scan_gap_without_tail_states_ev": 1.466, "hse06_gap_ev": 0.466, "hse06_gap_without_tail_states_ev": 1.9, "relaxation": {"converged": true, "steps": 9, "energy_change_ev": -1.399, "largest_force_left_ev_per_angstrom": 0.059}, "structure_from_the_learned_potential": {"cubic_cell_side_angstrom": 13.31, "positions_angstrom": {"As": [[13.294, 0.586, 2.807], [6.376, 4.648, 1.783], [12.923, 11.475, 11.669], [8.645, 5.245, 7.061], [9.564, 13.139, 11.934], [1.246, 13.273, 12.162], [1.165, 4.217, 12.962], [3.153, 11.744, 11.603], [13.214, 1.594, 6.478], [11.492, 8.508, 3.075], [7.978, 11.251, 12.182], [5.058, 6.167, 9.628], [8.186, 4.847, 0.032], [4.401, 9.79, 0.959], [7.102, 7.098, 12.793], [3.255, 9.031, 6.315], [7.947, 1.67, 11.484], [1.197, 0.737, 9.813], [2.834, 5.924, 8.539], [8.977, 2.522, 3.592], [5.911, 7.228, 7.534], [9.82, 7.269, 7.981], [10.513, 3.608, 6.646], [5.132, 11.562, 3.628], [0.414, 5.265, 10.81], [11.185, 4.19, 4.336], [11.33, 12.735, 10.176], [11.534, 6.504, 13.259], [5.351, 1.57, 5.105], [2.284, 8.582, 1.53], [9.186, 8.852, 6.129], [10.477, 13.166, 0.949], [11.208, 10.298, 6.242], [8.201, 4.497, 9.422], [13.197, 2.701, 4.24], [3.818, 6.558, 6.367], [9.744, 9.507, 11.705], [5.632, 8.082, 2.322], [6.015, 0.376, 10.462], [2.826, 3.471, 7.991]], "Ge": [[2.996, 1.628, 4.333], [6.784, 1.295, 3.098], [2.641, 7.384, 12.725], [12.852, 8.468, 6.388]], "Se": [[1.984, 0.429, 6.176], [0.768, 7.616, 11.291], [1.316, 9.288, 7.732], [3.384, 5.147, 12.826], [11.876, 11.224, 0.521], [7.08, 11.572, 9.998], [9.974, 5.44, 1.462], [8.261, 7.79, 10.819], [12.151, 1.617, 0.937], [2.336, 0.665, 2.239], [5.434, 12.602, 5.806], [12.274, 1.742, 10.378], [11.411, 4.946, 11.435], [12.036, 6.553, 7.542], [2.713, 2.575, 10.246], [11.312, 10.756, 3.896], [4.941, 9.375, 8.021], [3.144, 12.142, 9.28], [0.123, 5.691, 1.255], [0.191, 7.742, 4.248], [9.014, 1.854, 5.903], [5.866, 3.974, 9.109], [10.511, 10.14, 9.569], [7.578, 4.473, 3.865], [6.006, 9.406, 4.305], [5.822, 2.377, 1.211], [3.352, 7.003, 2.952], [7.943, 8.559, 1.134], [2.039, 3.795, 4.116], [4.868, 13.206, 12.537], [0.464, 3.676, 7.554], [7.144, 12.339, 2.51], [4.508, 8.764, 12.055], [8.846, 2.175, 9.313], [9.76, 7.364, 4.372]]}}, "structure_relaxed_by_dft": {"cubic_cell_side_angstrom": 13.31, "positions_angstrom": {"As": [[13.093, 0.638, 2.945], [6.102, 4.645, 1.708], [13.113, 11.449, 11.417], [8.727, 5.109, 6.913], [9.753, 13.037, 11.825], [1.451, 13.197, 12.082], [1.094, 4.294, 12.895], [3.359, 11.717, 11.317], [13.248, 1.75, 6.569], [11.506, 8.524, 3.29], [8.158, 11.128, 11.943], [5.244, 6.095, 9.672], [7.925, 5.064, 0.012], [4.29, 9.868, 1.09], [6.828, 7.364, 12.766], [3.302, 8.941, 6.422], [8.14, 1.581, 11.315], [1.291, 0.869, 9.837], [2.952, 5.883, 8.64], [8.787, 2.686, 3.355], [5.985, 7.152, 7.541], [9.764, 7.095, 8.084], [10.621, 3.588, 6.35], [5.212, 11.451, 3.701], [0.171, 5.424, 10.851], [11.465, 4.535, 4.286], [11.526, 12.861, 10.089], [11.413, 6.59, 0.16], [5.305, 1.497, 5.059], [2.059, 8.836, 1.708], [9.174, 8.773, 6.356], [10.688, 12.979, 0.815], [11.099, 10.291, 6.504], [8.44, 4.24, 9.263], [13.183, 2.81, 4.304], [3.867, 6.465, 6.398], [9.74, 9.219, 11.545], [5.419, 8.029, 2.351], [6.224, 0.227, 10.304], [2.942, 3.461, 8.069]], "Ge": [[2.948, 1.469, 4.276], [6.738, 1.297, 3.023], [2.345, 7.609, 12.888], [12.855, 8.531, 6.674]], "Se": [[1.922, 0.482, 6.23], [0.501, 7.767, 11.388], [1.439, 9.177, 7.951], [3.222, 5.414, 12.857], [12.003, 11.073, 0.232], [7.527, 11.601, 9.68], [9.653, 5.536, 1.526], [7.886, 7.81, 10.678], [12.187, 1.546, 0.91], [2.088, 0.331, 2.343], [5.463, 12.562, 5.832], [12.418, 1.809, 10.553], [11.206, 5.142, 11.579], [12.08, 6.608, 7.839], [2.78, 2.664, 10.388], [11.313, 10.729, 4.169], [4.994, 9.299, 8.14], [3.543, 12.123, 9.09], [13.295, 5.57, 1.343], [0.121, 7.792, 4.489], [9.077, 1.805, 5.54], [6.054, 3.868, 9.232], [10.771, 9.948, 9.594], [7.223, 4.5, 3.824], [6.133, 9.32, 4.303], [5.692, 2.32, 1.124], [3.11, 7.282, 3.138], [7.72, 8.936, 0.898], [2.062, 3.675, 4.003], [5.193, 12.884, 12.385], [0.636, 3.819, 7.59], [7.162, 12.327, 2.552], [4.347, 8.901, 12.163], [8.851, 1.866, 9.032], [9.585, 7.521, 4.346]]}}, "run_times": ["a learned potential's quench at 0.5 K/ps in LAMMPS, 4 melts to a run, 4 runs (400 atoms): 4,381 to 7,207 s each on 4 vCPUs (AMD EPYC, Intel Xeon).", "a learned potential's quench of 6 small cells in LAMMPS (79 atoms): 248 s on 4 vCPUs (AMD EPYC).", "r²SCAN-D3 relaxation, 6 runs (79 to 82 atoms): 265 to 395 s each on 16 vCPUs (AMD EPYC, Intel Xeon).", "r²SCAN-D3 single point, 6 runs (79 to 82 atoms): 9 to 26 s each on 16 vCPUs (AMD EPYC, Intel Xeon).", "HSE06 single point, 6 runs (79 to 82 atoms): 31 to 87 s each on 16 vCPUs (AMD EPYC, Intel Xeon)."]}